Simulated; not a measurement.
{"formula": "Cs2K4Be2O5", "space_group": "C2/m", "property": "Bader charges", "method": {"name": "r²SCAN, with Bader's analysis of the density", "program": "our DFT code", "known_error": "In our tests on over 100 crystals, our DFT code's and VASP's mean charges of an element differed by 0.01 e in the median, and by about 0.3 e at most, in perchlorates, where our DFT code's match a calculation with all the electrons."}, "notes": ["Sites are numbered by element in the order of the structure's list, and are given only where an element's atoms differ by 0.05 e or more.", "A Bader charge is not an oxidation state: in a salt it's usually smaller, and in an alloy it also counts how the atoms share the space.", "Our own script averages the atoms' charges, and gives any maximum of the density on a bond between two like atoms of a non-metal or metalloid to those atoms.", "The remaining notes are on the crystal's structure and ground state.", "The gap in r²SCAN is typically 20 to 30% too narrow, by our tests."], "values": {"mean_charges_e": {"Cs": 0.78, "K": 0.8, "Be": 1.73, "O": -1.64}, "charges_of_unlike_sites_e": {"O1": -1.71, "O2": -1.62}, "mean_basin_volumes_Å3": {"Cs": 33.3, "K": 18.7, "Be": 1.7, "O": 18.8}}, "structure": {"cell": {"a": 6.69, "b": 11.009, "c": 6.515, "beta": 95.35}, "sites": [["Cs", "4i", 0.3347, 0, 0.7012], ["K", "4g", 0, 0.236, 0], ["K", "4h", 0, 0.2264, 0.5], ["Be", "4i", 0.1789, 0, 0.1793], ["O", "2a", 0, 0, 0], ["O", "8j", 0.2329, 0.3757, 0.7357]], "relaxed_in": "r²SCAN", "starting_structure": "a guess, made by putting other elements into another crystal's structure, and relaxing or resizing it with learned potentials"}, "ground_state": {"method": "r²SCAN", "program": "our DFT code", "energy_above_hull_meV_per_atom": 0, "magnetic_order": "none"}, "run_times": {"this_property": ["Our DFT code, r²SCAN single point with Bader charges (13 atoms, 180 k-points): 13 s on 4 vCPUs (AMD EPYC)."]}}